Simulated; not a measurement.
{"material": "perovskite BaTiO₃ with 1 K for Ba and 1 Ta for Ti in 8 formula units, with its cations in a quasi-random order, stress-free", "wanted": "its energy against competing phases", "series": ["perovskite ATiO₃ with 1 K for A and 1 Ta for Ti in 8 formula units, with its cations in a quasi-random order, stress-free: A changes", "perovskite BaTiO₃ with n times 1 K for Ba and 1 Ta for Ti, with its cations in a quasi-random order, stress-free: the share changes", "perovskite BaTiO₃ with 1 M for Ba and 1 Ta for Ti in 8 formula units, with its cations in a quasi-random order, stress-free: M changes", "perovskite BaTiO₃ with 1 K for Ba and 1 M for Ti in 8 formula units, with its cations in a quasi-random order, stress-free: M changes", "perovskite BaTiO₃ with 1 K for Ba in 8 formula units, made neutral, with its cations in a quasi-random order, stress-free: what makes it neutral changes"], "method": "Plane-wave PAW DFT in VASP 6.6.1 (a patched build, r10), at 0 K and without spin, in a neutral periodic cell, Ba₇KTi₇TaO₂₄. It has a cutoff of 600 eV, mostly the GW potentials, a correction for Pulay stress, and 8 k-points, moved a quarter of a step off Γ. Its cations' order is the one in that cell whose pair correlations are nearest to a random alloy's. The learned potential PET-MAD searched for distortions from 34 shaken starts, and PBEsol relaxed its lowest 3 minima and went on from the lowest. Each functional relaxed the atoms and the lattice itself, and went on downhill wherever a vibration at Γ was unstable, alone or with a strain, whose stiffness was taken from the learned potential. So only distortions with this cell's period were tried. Each other phase has its own search and relaxations, in a cell and on a k-mesh of its own. HSE06's energies are for the r²SCAN+rVV10 structures, as PBEsol's on a fine k-mesh plus the hybrid's change from it on a coarse one.", "definitions": "A formula unit is that of the undoped host, BaTiO₃, with its share of any added or missing atoms. Energies have no zero-point or thermal part, and no surfaces. A cell's framework is the bonds of the cations on Ti's sites, up to 1.3 times each one's mean length. The cell counts as its phase while it keeps most of the ideal framework's bonds, gains few others, and keeps roughly its shape, so it may be tilted, distorted, or rebuilt around a dopant. Coordinations are Hoppe's effective ones. Other compounds of these elements, which weren't tried, may lie lower.", "known_errors": ["These energies have no check against measurements for such oxides.", "In four cases, finer k-meshes moved these energies by up to 1.5 meV per formula unit (6% of that difference), and HSE06's by up to 4 meV (1% of that one).", "A doped cell is one arrangement, and not an average over them. So the arrangement, and the cell's shape, can decide the sign of a change, and of a trend with the share.", "The learned potential slightly favours polar forms. Of the first 135 cells that were searched again from another seed, two ended lower, by 1 and 4 meV per formula unit. "], "a_formula_unit_could_split_into": {"perovskite BaTiO₃": 0.875, "perovskite KTaO₃": 0.125}, "its energy over the compounds into which it could split, in meV per formula unit": {"r²SCAN+rVV10": 27.7, "PBEsol": 23.5, "LDA": 29.0, "HSE06": 23.2, "methods_agree_on_the_sign": "yes"}, "each_phase_in_r²SCAN+rVV10": {"perovskite": {"space_group": "Cm", "a_b_c_A": [4.005, 4.009, 4.005], "volume_per_formula_unit_A3": 64.3, "mean_bond_A_and_coordination": {"Ba": [2.827, 11.9], "K": [2.845, 11.9], "Ti": [1.95, 5.1], "Ta": [1.994, 6.0]}, "framework's_bonds": {"ideal": 48, "lost": 0, "new": 0}, "largest_shift_from_an_ideal_site_A": 0.2, "HSE06_gap_eV": 3.73}, "perovskite BaTiO₃": {"space_group": "R3m", "a_b_c_A": [4.005, 4.005, 4.007], "volume_per_formula_unit_A3": 64.27, "mean_bond_A_and_coordination": {"Ba": [2.829, 11.9], "Ti": [1.952, 5.1]}, "framework's_bonds": {"ideal": 24, "lost": 0, "new": 0}, "largest_shift_from_an_ideal_site_A": 0.19, "HSE06_gap_eV": 3.87}, "perovskite KTaO₃": {"space_group": "Pm-3m", "a_b_c_A": [3.982, 3.982, 3.982], "volume_per_formula_unit_A3": 63.14, "mean_bond_A_and_coordination": {"K": [2.816, 12.0], "Ta": [1.991, 6.0]}, "framework's_bonds": {"ideal": 24, "lost": 0, "new": 0}, "largest_shift_from_an_ideal_site_A": 0.0, "HSE06_gap_eV": 3.58}}, "run_times": ["a search with the learned potential PET-MAD, 3 runs (20 to 40 atoms): 81 to 251 s each on 16 vCPUs (AMD EPYC).", "PBEsol relaxation in VASP, 4 runs (40 atoms): 385 to 814 s each on 32 vCPUs (AMD EPYC, Intel Xeon).", "PBEsol forces on displaced atoms in VASP, 8 runs (40 atoms): 1,200 to 2,342 s each on 32 vCPUs (AMD EPYC, Intel Xeon).", "r²SCAN+rVV10 relaxation in VASP, 2 runs (40 atoms): 861 to 2,130 s each on 32 vCPUs (AMD EPYC, Intel Xeon).", "PBEsol permittivity and Born charges by perturbation theory in VASP, 2 runs (40 atoms): 2,856 to 3,576 s each on 32 vCPUs (Intel Xeon).", "r²SCAN+rVV10 forces on displaced atoms in VASP, 5 runs (40 atoms): 926 to 1,628 s each on 32 vCPUs (AMD EPYC, Intel Xeon).", "r²SCAN+rVV10 relaxation under constant forces in VASP, 2 runs (40 atoms): 2,116 to 3,078 s each on 32 vCPUs (AMD EPYC, Intel Xeon).", "r²SCAN+rVV10 levels on a fine mesh in VASP (40 atoms): 1,053 s on 32 vCPUs (Intel Xeon).", "PBEsol relaxation under constant forces in VASP, 2 runs (40 atoms): 312 to 554 s each on 32 vCPUs (Intel Xeon).", "PBEsol levels on a fine mesh in VASP, 2 runs (40 atoms): 778 to 862 s each on 32 vCPUs (AMD EPYC).", "LDA relaxation in VASP (40 atoms): 632 s on 32 vCPUs (Intel Xeon).", "LDA forces on displaced atoms in VASP, 3 runs (40 atoms): 330 to 1,268 s each on 32 vCPUs (Intel Xeon).", "LDA permittivity and Born charges by perturbation theory in VASP (40 atoms): 1,686 s on 32 vCPUs (AMD EPYC).", "LDA relaxation under constant forces in VASP, 4 runs (40 atoms): 580 to 1,257 s each on 32 vCPUs (AMD EPYC).", "LDA levels on a fine mesh in VASP (40 atoms): 822 s on 32 vCPUs (AMD EPYC).", "HSE06 single point in VASP, 3 runs (20 to 40 atoms): 410 to 2,254 s each on 32 vCPUs (AMD EPYC, Intel Xeon).", "dielectric-dependent hybrid single point in VASP (40 atoms): 1,747 s on 32 vCPUs (AMD EPYC).", "PBEsol relaxation in VASP, 6 runs (20 atoms): 166 to 516 s each on 16 vCPUs (AMD EPYC, Intel Xeon).", "PBEsol forces on displaced atoms in VASP, 3 runs (20 atoms): 520 to 845 s each on 16 vCPUs (AMD EPYC).", "r²SCAN+rVV10 relaxation in VASP, 2 runs (20 atoms): 527 to 628 s each on 16 vCPUs (AMD EPYC, Intel Xeon).", "PBEsol permittivity and Born charges by perturbation theory in VASP, 2 runs (20 atoms): 509 to 1,120 s each on 16 vCPUs (AMD EPYC, Intel Xeon).", "r²SCAN+rVV10 forces on displaced atoms in VASP, 4 runs (20 atoms): 503 to 859 s each on 16 vCPUs (AMD EPYC, Intel Xeon).", "LDA relaxation in VASP, 2 runs (20 atoms): 174 to 279 s each on 16 vCPUs (AMD EPYC, Intel Xeon).", "LDA forces on displaced atoms in VASP, 3 runs (20 atoms): 144 to 547 s each on 16 vCPUs (AMD EPYC).", "PBEsol levels on a fine mesh in VASP, 2 runs (20 atoms): 189 to 291 s each on 16 vCPUs (AMD EPYC)."]}